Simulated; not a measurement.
{"material": "Pm-3m YPd₃(110) on R-3m LiRhO₂(10-14)", "family": "metals on semiconductors and insulators", "design": {"substrate": "LiRhO2", "film": "YPd3", "fit": 1}, "method": "One abrupt interface between two stoichiometric slabs in vacuum, at 0 K, with the film strained to the substrate. Indices are on the axes of each space group's standard setting. Each crystal was relaxed beforehand in r²SCAN+rVV10 in VASP. The learned potential PET-MAD ranked its faces and endings, and with D3 chose the arrangement, and but for magnetic metals and some other magnets set the film's thinning and inner displacements and each slab's far face, which DFT holds as they are. r²SCAN+rVV10 in our DFT code (PAW, 480 eV, dipole correction) relaxed up to 6 Å on each side of the interface, and the same atoms of each slab alone, for up to three pairs of endings. The values are those of the pair with the highest work of separation less the cost of its two cuts, which is the potential's less what the bare slabs gain in DFT. Band edges are those of the unstrained bulk crystals in HSE06, plus any spin–orbit shift from r²SCAN in VASP, lined up by the atoms' potentials in each slab's middle, and followed to the interface along any field there.", "check_against_measurements": {"summary": "The barriers were compared with published measurements on 249 pairs, whatever face was measured and with a pair's two barriers related by its measured gap, and were 0.45 eV off for electrons and 0.53 for holes (root mean square), with the largest misses on wide gaps. Their differences between two substrates under one metal beat predicting none, though for electrons only narrowly without the gaps of over 5 eV, but those between two metals on one substrate didn't: they were 0.44 eV off against 0.38, though 70% of those measured at 0.2 eV or more had the right sign. The works were compared with those of 62 pairs, mostly from liquid drops on ceramics or glass and then raised by 28% (the median by which the solid metals' calculated surface energies exceed their liquids' measured surface tensions), and were 0.76 J/m² too high on average, most of all on nitrides, SiC and diamond, and their differences were worse than predicting none (1.04 against 0.54 J/m²). The dipole is unchecked. Where two metals' barriers were calculated to differ by 0.65 eV or more, the measured difference was typically a third of that, so a ranking of metals is the calculation's, and may not hold in real contacts. The 25 electron barriers that were calculated at 0.6 eV or less, with 1.5 eV or more for holes, were 0.5 eV too low on average. About a fifth of the library was added after this comparison: most of its magnets, ordered alloys and semimetals, every crystal of over 24 atoms, and those with Pr, Nd or a noble gas. Eleven electron barriers with those metals, seven of them Cr's, were then 0.77 eV off, or 0.43 without Cr on BN, which was 2.2 eV too low. Three more were stopped unfinished.", "properties": {"electron barrier": {"bar": "missed, with an error in a change of substrate of 0.63 eV, against a bar of 0.40 and 1.31 for predicting no change", "least_change_taken_as_resolved": "0.65 eV"}, "hole barrier": {"bar": "missed, with an error in a change of substrate of 0.80 eV, against a bar of 0.40 and 1.71 for predicting no change", "least_change_taken_as_resolved": "0.8 eV"}}, "failed": {"a barrier's change between two metals on one substrate": "an error of 0.44 eV, against a bar of 0.40 and 0.38 for predicting no change", "work of separation": "an error in a change of 1.04 J/m², against a bar of 0.45 and 0.54 for predicting no change"}}, "known_limit": "Against measurements of liquid metals on crystals with a gap, this method's works of separation did worse than predicting no change. They are those of ideal, clean faces, and can be many times the measured ones, above all on diamond, SiC and nitrides. Our DFT code often warns that a k-mesh, which is shifted off Γ, lacks the crystal's symmetry. For 107 bulk crystals with that warning, the HSE06 gaps were within 0.1 eV of VASP's. Its effect on the slabs is untested.", "warnings": ["Nothing tests how far the two crystals would react in time, or whether this interface could be grown. Other faces, endings or oxygen contents can give very different values."], "substrate": {"formula": "LiRhO2", "space_group": "R-3m", "lattice_lengths_A": [3.034, 3.034, 13.973], "face": "(10-14)", "cells_in_the_ending": 1, "outer_planes_before_relaxing": "LiRhO₂, LiRhO₂ at 2.1 Å", "on_the_relaxed_bare_face": "each element's outermost atom lies at a depth of 0.0 Å for Rh, 0.0 Å for O and 0.1 Å for Li", "hse06_gap_eV": 3.38, "r2scan_rvv10_gap_without_spin_orbit_coupling_eV": 1.85, "spin_orbit_coupling_included": true, "bare_ionisation_energy_eV": 5.53, "bare_electron_affinity_eV": 2.15}, "film": {"formula": "YPd3", "space_group": "Pm-3m", "lattice_lengths_A": [4.083, 4.083, 4.083], "face": "(110)", "cells_in_the_ending": 1, "outer_planes_before_relaxing": "YPd, Pd₂ at 1.4 Å, YPd at 2.9 Å", "on_the_relaxed_bare_face": "each element's outermost atom lies at a depth of 0.0 Å for Y and 0.0 Å for Pd", "note": "The lattice lengths are the unstrained crystal's, and the bare levels the strained film's.", "bare_work_function_eV": 3.29}, "fit": "3 cells of YPd₃(110) on 4 of LiRhO₂(10-14), with [1-10] along [20-2-1], in 70.7 Å² and 192 atoms; the film is strained by +0.9% and −0.9% in the plane and +0.2% along its normal", "values": {"electron_barrier_eV": 2.0, "hole_barrier_eV": 1.38, "work_of_separation_J_per_m2": 2.39, "shortest_distance_across_A": 2.15, "interface_dipole_eV": -0.87}, "standard_errors": {}, "definitions": {"electron_barrier_eV": "The substrate's conduction edge less the Fermi level.", "hole_barrier_eV": "The Fermi level less the substrate's valence edge.", "work_of_separation_J_per_m2": "The energy to part the interface into two relaxed slabs, with the film still strained.", "shortest_distance_across_A": "The shortest distance between an atom of the substrate and one of the film.", "interface_dipole_eV": "How far joining raises the film's levels against the substrate's, from where a common vacuum level puts them."}, "search": ["the learned potential PET-MAD, with D3's dispersion, relaxed 32 placings of 3 pairs of endings, and has a work of separation of 2.64 J/m² for this one", "LiRhO₂ ends, before relaxing and in one cell of its face, in LiRhO₂, LiRhO₂ at 2.1 Å", "YPd₃ ends, before relaxing and in one cell of its face, in YPd, Pd₂ at 1.4 Å, YPd at 2.9 Å"], "other_endings": ["in the same DFT with YPd₃ ending in Pd, YPd at 1.4 Å, Pd₂ at 2.9 Å (the cut goes through a plane of Pd₂, and leaves it partly filled, with Pd), which ranks 0.18 J/m² behind: electron barrier 1.95 eV, hole barrier 1.43 eV, dipole −0.20 eV and work of separation 2.28 J/m², with a bare work function of 3.90 eV for YPd₃ and Pd–O nearest across (its joined cell's furthest atom, of Pd, moved 1.73 Å; less sure, for a rearranged joined cell)", "in the same DFT with YPd₃ ending in Pd₂, YPd at 1.4 Å, Pd₂ at 2.9 Å, which ranks 0.35 J/m² behind: electron barrier 1.90 eV, hole barrier 1.49 eV, dipole +0.40 eV and work of separation 2.03 J/m², with a bare work function of 4.45 eV for YPd₃ and Pd–O nearest across (its joined cell's furthest atom, of Y, moved 0.33 Å)"], "bonding": "shortest distance across 2.15 Å (Y–O, the film's atom first); contacts within 1.17 times their covalent radii and 0.7 Å of both atoms' shortest: Y–O 7.1 per nm² at 2.15–2.49 Å, Pd–O 1.4 per nm² at 2.36 Å, Pd–Rh 5.7 per nm² at 2.61–2.92 Å, Y–Rh 2.8 per nm² at 2.70–2.71 Å, Y–Li 2.8 per nm² at 2.83–2.84 Å", "structure": {"cell_A": [[0.0, 5.828, 0.0], [-12.137, 0.0, 0.0], [0.0, 0.0, 43.2]], "symbols": "O Li Rh O O Li Rh O O Li Rh O O Li Rh O O Li Rh O O Li Rh O O Li Rh O O Li Rh O O Li Rh O O Li Rh O O Li Rh O O Li Rh O O Li Rh O O Li Rh O O Li Rh O O Li Rh O O Li Rh O O Li Rh O O Li Rh O O Li Rh O O Li Rh O O Li Rh O O Li Rh O O Li Rh O O Li Rh O O Li Rh O O Li Rh O O Li Rh O O Li Rh O O Li Rh O O Li Rh O O Li Rh O O Li Rh O O Li Rh O O Li Rh O O Li Rh O Pd Pd Y Pd Pd Pd Y Pd Pd Pd Y Pd Pd Pd Y Pd Pd Pd Y Pd Pd Pd Y Pd Pd Pd Y Pd Pd Pd Y Pd Pd Pd Y Pd Pd Pd Y Pd Pd Pd Y Pd Pd Pd Y Pd", "substrate_atoms": 144, "positions_from_the_learned_potential_A": [[-7.59, 0.59, 7.14], [-6.07, 4.98, 7.14], [-6.07, 1.93, 7.1], [-7.59, 3.36, 7.16], [-6.07, 2.12, 9.07], [-7.6, 0.56, 9.14], [-7.59, 3.5, 9.2], [-6.07, 4.88, 9.26], [-7.58, 3.7, 11.28], [-6.08, 2.2, 11.36], [-6.07, 5.09, 11.3], [-7.58, 0.66, 11.33], [-6.07, 5.28, 13.34], [-7.59, 3.76, 13.39], [-7.59, 0.84, 13.39], [-6.07, 2.24, 13.44], [-7.59, 1.03, 15.44], [-6.07, 5.34, 15.49], [-6.07, 2.42, 15.49], [-7.59, 3.82, 15.54], [-6.07, 2.61, 17.54], [-7.59, 1.09, 17.59], [-7.59, 4.0, 17.59], [-6.07, 5.4, 17.64], [-7.57, 4.18, 19.63], [-6.06, 2.66, 19.72], [-6.06, 5.57, 19.7], [-7.57, 1.13, 19.7], [-6.07, 5.74, 21.76], [-7.64, 4.11, 21.77], [-7.59, 1.32, 21.76], [-6.08, 2.69, 21.82], [-7.61, 1.38, 23.79], [-9.3, 5.66, 23.59], [-9.14, 2.67, 24.06], [-7.69, 4.17, 24.12], [-4.56, 0.59, 7.14], [-3.04, 4.98, 7.14], [-3.04, 1.93, 7.1], [-4.56, 3.36, 7.16], [-3.03, 2.12, 9.07], [-4.56, 0.56, 9.14], [-4.55, 3.5, 9.2], [-3.03, 4.88, 9.26], [-4.55, 3.7, 11.28], [-3.05, 2.2, 11.36], [-3.03, 5.09, 11.3], [-4.55, 0.66, 11.33], [-3.03, 5.28, 13.34], [-4.55, 3.76, 13.39], [-4.55, 0.84, 13.39], [-3.03, 2.24, 13.44], [-4.55, 1.03, 15.44], [-3.03, 5.34, 15.49], [-3.03, 2.42, 15.49], [-4.55, 3.82, 15.54], [-3.03, 2.61, 17.54], [-4.55, 1.09, 17.59], [-4.55, 4.0, 17.59], [-3.03, 5.4, 17.64], [-4.55, 4.17, 19.64], [-3.09, 2.66, 19.72], [-3.04, 5.57, 19.69], [-4.55, 1.14, 19.74], [-3.03, 5.74, 21.76], [-4.56, 4.17, 21.91], [-4.55, 1.32, 21.82], [-3.02, 2.69, 21.81], [-4.54, 1.45, 23.85], [-6.32, 5.65, 23.73], [-6.09, 2.76, 24.13], [-4.54, 4.19, 24.06], [-1.52, 0.59, 7.14], [-0.0, 4.98, 7.14], [-0.0, 1.93, 7.1], [-1.52, 3.36, 7.16], [-0.0, 2.12, 9.07], [-1.53, 0.56, 9.14], [-1.52, 3.5, 9.2], [-12.14, 4.88, 9.26], [-1.52, 3.7, 11.28], [-0.01, 2.2, 11.36], [-12.14, 5.09, 11.3], [-1.52, 0.66, 11.33], [-0.0, 5.28, 13.34], [-1.52, 3.76, 13.39], [-1.52, 0.84, 13.39], [-0.0, 2.24, 13.44], [-1.52, 1.03, 15.44], [-0.0, 5.34, 15.49], [-0.0, 2.42, 15.49], [-1.52, 3.82, 15.54], [-0.0, 2.61, 17.54], [-1.52, 1.09, 17.59], [-1.52, 4.0, 17.59], [0.0, 5.4, 17.64], [-1.52, 4.18, 19.63], [-0.06, 2.64, 19.66], [-0.0, 5.57, 19.66], [-1.53, 1.13, 19.69], [-12.13, 5.72, 21.71], [-1.49, 4.11, 21.76], [-1.51, 1.32, 21.76], [-12.12, 2.69, 21.66], [-1.47, 1.39, 23.78], [-2.82, 5.66, 23.73], [-2.99, 2.77, 24.14], [-1.4, 4.19, 24.13], [-10.62, 0.59, 7.14], [-9.11, 4.98, 7.14], [-9.11, 1.93, 7.1], [-10.62, 3.36, 7.16], [-9.1, 2.12, 9.07], [-10.63, 0.56, 9.14], [-10.62, 3.5, 9.2], [-9.1, 4.88, 9.26], [-10.62, 3.7, 11.28], [-9.12, 2.2, 11.36], [-9.1, 5.09, 11.3], [-10.62, 0.66, 11.33], [-9.1, 5.28, 13.34], [-10.62, 3.76, 13.39], [-10.62, 0.84, 13.39], [-9.1, 2.24, 13.44], [-10.62, 1.03, 15.44], [-9.1, 5.34, 15.49], [-9.1, 2.42, 15.49], [-10.62, 3.82, 15.54], [-9.1, 2.61, 17.54], [-10.62, 1.09, 17.59], [-10.62, 4.0, 17.59], [-9.1, 5.4, 17.64], [-10.62, 4.19, 19.61], [-9.08, 2.63, 19.66], [-9.09, 5.57, 19.67], [-10.61, 1.13, 19.67], [-9.1, 5.72, 21.71], [-10.63, 4.03, 21.55], [-10.62, 1.3, 21.72], [-9.12, 2.69, 21.66], [-10.62, 1.3, 23.76], [-12.05, 5.71, 23.58], [-12.08, 2.68, 24.06], [-10.6, 4.22, 24.53], [-2.51, 5.78, 36.1], [-2.52, 2.97, 36.1], [-0.49, 1.46, 34.84], [-0.49, 4.38, 34.79], [-2.51, 2.9, 33.34], [-2.51, 0.02, 33.34], [-0.49, 4.37, 31.96], [-0.49, 1.46, 31.91], [-2.52, 5.82, 30.51], [-2.52, 2.93, 30.49], [-0.5, 1.47, 29.09], [-0.49, 4.38, 29.03], [-2.52, 2.94, 27.57], [-2.51, 5.82, 27.63], [-0.38, 4.39, 26.08], [-0.55, 1.44, 26.3], [-6.56, 5.78, 36.1], [-6.56, 2.97, 36.1], [-4.54, 1.46, 34.84], [-4.54, 4.38, 34.79], [-6.56, 2.9, 33.34], [-6.56, 0.02, 33.34], [-4.54, 4.37, 31.96], [-4.54, 1.46, 31.91], [-6.56, 5.83, 30.51], [-6.56, 2.93, 30.48], [-4.54, 1.47, 29.04], [-4.54, 4.38, 29.08], [-6.56, 2.93, 27.57], [-6.57, 5.82, 27.63], [-4.54, 4.4, 26.2], [-4.54, 1.47, 26.23], [-10.6, 5.78, 36.1], [-10.61, 2.97, 36.1], [-8.58, 1.46, 34.84], [-8.58, 4.38, 34.79], [-10.61, 2.9, 33.34], [-10.61, 0.02, 33.34], [-8.58, 4.37, 31.96], [-8.58, 1.46, 31.91], [-10.6, 5.82, 30.52], [-10.61, 2.93, 30.51], [-8.57, 1.47, 29.09], [-8.58, 4.38, 29.03], [-10.61, 2.88, 27.66], [-10.61, 0.03, 27.67], [-8.69, 4.38, 26.08], [-8.53, 1.43, 26.3]], "relaxed_positions_A": [[-7.59, 0.59, 7.14], [-6.07, 4.98, 7.14], [-6.07, 1.93, 7.1], [-7.59, 3.36, 7.16], [-6.07, 2.12, 9.07], [-7.6, 0.56, 9.14], [-7.59, 3.5, 9.2], [-6.07, 4.88, 9.26], [-7.58, 3.7, 11.28], [-6.08, 2.2, 11.36], [-6.07, 5.09, 11.3], [-7.58, 0.66, 11.33], [-6.07, 5.28, 13.34], [-7.59, 3.76, 13.39], [-7.59, 0.84, 13.39], [-6.07, 2.24, 13.44], [-7.59, 1.03, 15.44], [-6.07, 5.34, 15.49], [-6.07, 2.42, 15.49], [-7.59, 3.82, 15.54], [-6.07, 2.61, 17.54], [-7.59, 1.09, 17.59], [-7.59, 4.0, 17.59], [-6.07, 5.4, 17.64], [-7.58, 4.18, 19.64], [-6.04, 2.65, 19.71], [-6.06, 5.58, 19.7], [-7.58, 1.14, 19.73], [-6.07, 5.76, 21.76], [-7.62, 4.1, 21.78], [-7.59, 1.33, 21.8], [-6.08, 2.72, 21.91], [-7.6, 1.4, 23.83], [-9.29, 5.6, 23.59], [-9.16, 2.67, 24.08], [-7.72, 4.21, 24.12], [-4.56, 0.59, 7.14], [-3.04, 4.98, 7.14], [-3.04, 1.93, 7.1], [-4.56, 3.36, 7.16], [-3.03, 2.12, 9.07], [-4.56, 0.56, 9.14], [-4.55, 3.5, 9.2], [-3.03, 4.88, 9.26], [-4.55, 3.7, 11.28], [-3.05, 2.2, 11.36], [-3.03, 5.09, 11.3], [-4.55, 0.66, 11.33], [-3.03, 5.28, 13.34], [-4.55, 3.76, 13.39], [-4.55, 0.84, 13.39], [-3.03, 2.24, 13.44], [-4.55, 1.03, 15.44], [-3.03, 5.34, 15.49], [-3.03, 2.42, 15.49], [-4.55, 3.82, 15.54], [-3.03, 2.61, 17.54], [-4.55, 1.09, 17.59], [-4.55, 4.0, 17.59], [-3.03, 5.4, 17.64], [-4.55, 4.18, 19.64], [-3.06, 2.65, 19.71], [-3.04, 5.58, 19.7], [-4.55, 1.14, 19.77], [-3.03, 5.76, 21.76], [-4.55, 4.16, 21.91], [-4.55, 1.34, 21.85], [-3.02, 2.72, 21.9], [-4.55, 1.47, 23.89], [-6.29, 5.62, 23.72], [-6.11, 2.78, 24.15], [-4.54, 4.22, 24.07], [-1.52, 0.59, 7.14], [-0.0, 4.98, 7.14], [-0.0, 1.93, 7.1], [-1.52, 3.36, 7.16], [-0.0, 2.12, 9.07], [-1.53, 0.56, 9.14], [-1.52, 3.5, 9.2], [-12.14, 4.88, 9.26], [-1.52, 3.7, 11.28], [-0.01, 2.2, 11.36], [-12.14, 5.09, 11.3], [-1.52, 0.66, 11.33], [0.0, 5.28, 13.34], [-1.52, 3.76, 13.39], [-1.52, 0.84, 13.39], [0.0, 2.24, 13.44], [-1.52, 1.03, 15.44], [0.0, 5.34, 15.49], [0.0, 2.42, 15.49], [-1.52, 3.82, 15.54], [0.0, 2.61, 17.54], [-1.52, 1.09, 17.59], [-1.52, 4.0, 17.59], [0.0, 5.4, 17.64], [-1.52, 4.19, 19.64], [-0.04, 2.62, 19.65], [-0.0, 5.58, 19.67], [-1.52, 1.14, 19.73], [-12.13, 5.73, 21.71], [-1.48, 4.1, 21.78], [-1.51, 1.33, 21.8], [-12.12, 2.7, 21.79], [-1.49, 1.4, 23.83], [-2.83, 5.62, 23.72], [-2.99, 2.78, 24.15], [-1.38, 4.21, 24.12], [-10.62, 0.59, 7.14], [-9.11, 4.98, 7.14], [-9.11, 1.93, 7.1], [-10.62, 3.36, 7.16], [-9.1, 2.12, 9.07], [-10.63, 0.56, 9.14], [-10.62, 3.5, 9.2], [-9.1, 4.88, 9.26], [-10.62, 3.7, 11.28], [-9.12, 2.2, 11.36], [-9.1, 5.09, 11.3], [-10.62, 0.66, 11.33], [-9.1, 5.28, 13.34], [-10.62, 3.76, 13.39], [-10.62, 0.84, 13.39], [-9.1, 2.24, 13.44], [-10.62, 1.03, 15.44], [-9.1, 5.34, 15.49], [-9.1, 2.42, 15.49], [-10.62, 3.82, 15.54], [-9.1, 2.61, 17.54], [-10.62, 1.09, 17.59], [-10.62, 4.0, 17.59], [-9.1, 5.4, 17.64], [-10.62, 4.19, 19.62], [-9.07, 2.62, 19.66], [-9.1, 5.58, 19.67], [-10.62, 1.14, 19.7], [-9.1, 5.73, 21.71], [-10.63, 4.03, 21.56], [-10.62, 1.31, 21.76], [-9.12, 2.7, 21.8], [-10.62, 1.31, 23.79], [-12.01, 5.62, 23.58], [-12.07, 2.68, 24.08], [-10.62, 4.29, 24.54], [-2.51, 5.82, 36.12], [-2.52, 3.01, 36.11], [-0.49, 1.5, 34.86], [-0.49, 4.41, 34.8], [-2.52, 2.94, 33.35], [-2.52, 0.06, 33.35], [-0.49, 4.41, 31.97], [-0.49, 1.5, 31.93], [-2.52, 5.85, 30.51], [-2.51, 2.97, 30.48], [-0.51, 1.51, 29.11], [-0.48, 4.41, 29.02], [-2.53, 2.96, 27.55], [-2.51, 5.84, 27.65], [-0.4, 4.42, 26.1], [-0.6, 1.46, 26.29], [-6.56, 5.82, 36.12], [-6.56, 3.01, 36.11], [-4.54, 1.5, 34.86], [-4.54, 4.41, 34.8], [-6.56, 2.94, 33.35], [-6.56, 0.06, 33.35], [-4.54, 4.41, 31.97], [-4.54, 1.5, 31.93], [-6.56, 5.85, 30.51], [-6.57, 2.97, 30.48], [-4.54, 1.51, 29.07], [-4.54, 4.4, 29.08], [-6.56, 2.96, 27.55], [-6.57, 5.84, 27.65], [-4.54, 4.43, 26.21], [-4.54, 1.49, 26.24], [-10.61, 5.82, 36.12], [-10.61, 3.01, 36.11], [-8.58, 1.5, 34.86], [-8.58, 4.41, 34.8], [-10.61, 2.94, 33.35], [-10.61, 0.06, 33.35], [-8.58, 4.41, 31.97], [-8.59, 1.5, 31.93], [-10.61, 5.85, 30.5], [-10.61, 2.97, 30.5], [-8.57, 1.51, 29.11], [-8.6, 4.41, 29.02], [-10.61, 2.88, 27.6], [-10.61, 0.07, 27.65], [-8.68, 4.42, 26.1], [-8.48, 1.46, 26.28]], "largest_force_eV_per_A": 0.034}, "run_times": ["structure search with the learned potential PET-MAD and D3 (192 atoms): 383 s on 16 vCPUs (AMD EPYC).", "r²SCAN+rVV10 potentials and edges of a bulk crystal in our DFT code (4 atoms): 7 s on 16 vCPUs (AMD EPYC).", "HSE06 band edges of a bulk crystal in our DFT code (4 atoms): 5 s on 16 vCPUs (AMD EPYC).", "r²SCAN+rVV10 relaxation of a slab in our DFT code, 7 runs (48 to 192 atoms): 47 to 821 s each on 16 vCPUs (AMD EPYC).", "r²SCAN+rVV10 single point of a slab in our DFT code, 3 runs (192 atoms): 433 to 658 s each on 60 vCPUs (AMD EPYC, Intel Xeon).", "r²SCAN+rVV10 single point of a slab in our DFT code, 4 runs (48 to 144 atoms): 62 to 168 s each on 16 vCPUs (AMD EPYC)."]}